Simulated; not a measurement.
{"formula": "Sn2B2O5", "space_group": "P1", "property": "dielectric response", "method": {"name": "r²SCAN perturbation theory, at 0 K", "program": "dft", "known_error": "In our tests against measurements, in r²SCAN, electronic permittivities of main-group and closed-shell compounds were typically 4% too high (65 crystals), and static ones under 20 were 4% off (85, mostly measured at room temperature)."}, "notes": ["The indices and the reflectance, at normal incidence, hold well below the gap and above the vibrations, and the polarisability is by Clausius and Mossotti's relation. A single permittivity is a mean over directions, and the single index and the reflectance follow from the mean electronic permittivity. The principal indices are listed lowest first, and the birefringence is their spread.", "Tensors have x along a and y in the plane of a and b, and a Born tensor is that of the atom at its site's listed position, with a row for each direction of the field. An element's sites are numbered in the structure's order.", "The listed frequencies are harmonic, at Γ and transverse, with each degenerate set given once. Stability away from Γ wasn't calculated.", "The static permittivity is for a cell that keeps its shape, so it leaves out any part from a piezoelectric strain.", "The values leave out spin–orbit coupling.", "The remaining notes are on the crystal's structure and ground state.", "The gap in r²SCAN is typically 20 to 30% too narrow, by our tests."], "structure": {"cell": {"a": 6.851, "b": 7.158, "c": 7.808, "alpha": 76.76, "beta": 77.17, "gamma": 72.99}, "sites": [["Sn", "1a", 0, 0, 0], ["Sn", "1a", 0.003, 0.0504, 0.5154], ["Sn", "1a", 0.1807, 0.5266, 0.3263], ["Sn", "1a", 0.5665, 0.9472, 0.8605], ["Sn", "1a", 0.6698, 0.468, 0.648], ["Sn", "1a", 0.7456, 0.4684, 0.179], ["B", "1a", 0.0379, 0.6313, 0.7962], ["B", "1a", 0.1864, 0.2974, 0.6969], ["B", "1a", 0.1968, 0.3375, 1.0013], ["B", "1a", 0.4974, 0.8446, 0.3984], ["B", "1a", 0.5226, 0.1455, 0.1619], ["B", "1a", 0.533, 0.1466, 0.4837], ["O", "1a", 0.0143, 0.259, 0.0804], ["O", "1a", 0.0453, 0.1679, 0.7296], ["O", "1a", 0.0676, 0.5101, 0.6732], ["O", "1a", 0.1181, 0.5547, 0.9507], ["O", "1a", 0.3061, 0.2517, 0.8409], ["O", "1a", 0.3227, 0.2792, 0.521], ["O", "1a", 0.3335, 0.3052, 0.1322], ["O", "1a", 0.4745, 0.9525, 0.2322], ["O", "1a", 0.5006, 0.6479, 0.4407], ["O", "1a", 0.5268, 0.9387, 0.5238], ["O", "1a", 0.6173, 0.2021, 0.2935], ["O", "1a", 0.6654, 0.1646, 0.6024], ["O", "1a", 0.6719, 0.1241, 0.9962], ["O", "1a", 0.903, 0.4072, 0.4052], ["O", "1a", 0.9259, 0.8256, 0.7657]], "relaxed_in": "r²SCAN", "starting_structure": "a guess, made by putting other elements into another crystal's structure, and relaxing or resizing it with learned potentials"}, "values": {"static_permittivity": 13.3, "electronic_permittivity": 4.29, "ionic_permittivity": 9.05, "refractive_index": 2.07, "principal_refractive_indices": [2.044, 2.071, 2.097], "birefringence": 0.053, "reflectance_below_the_gap": 0.122, "electronic_polarisability_Å3_per_formula_unit": 14.6, "static_permittivity_tensor": [[12.9, -0.1, -1.0], [-0.1, 11.3, 0.1], [-1.0, 0.1, 15.7]], "electronic_permittivity_tensor": [[4.2, -0.05, 0.05], [-0.05, 4.32, -0.04], [0.05, -0.04, 4.34]], "born_charges_e": [{"site": "Sn1", "mean": 2.82, "tensor": [[2.7, 0.05, 0.58], [0.3, 3.1, 0.35], [0.54, 0.18, 2.65]]}, {"site": "Sn2", "mean": 2.86, "tensor": [[2.35, 0.06, -0.34], [-0.13, 2.89, -0.26], [-0.27, -0.42, 3.35]]}, {"site": "Sn3", "mean": 3.1, "tensor": [[3.2, 0.29, -0.02], [0.39, 2.84, -0.04], [-0.04, -0.08, 3.26]]}, {"site": "Sn4", "mean": 3.27, "tensor": [[3.15, -0.01, 0], [-0.12, 3.24, -0.08], [0.01, -0.03, 3.42]]}, {"site": "Sn5", "mean": 2.87, "tensor": [[2.6, -0.31, 0.12], [-0.3, 2.97, -0.08], [0.18, -0.33, 3.04]]}, {"site": "Sn6", "mean": 2.83, "tensor": [[2.67, -0.25, 0.01], [-0.58, 2.82, 0.32], [-0.15, 0.35, 3.0]]}, {"site": "B1", "mean": 2.46, "tensor": [[1.02, -0.49, 0.82], [-0.63, 3.86, 0.07], [0.93, 0.4, 2.51]]}, {"site": "B2", "mean": 2.54, "tensor": [[2.83, 0.27, 0.17], [0.22, 2.23, -0.42], [-0.11, 0.02, 2.56]]}, {"site": "B3", "mean": 2.62, "tensor": [[2.99, -0.16, -0.19], [0.19, 2.13, 0.4], [0.16, -0.05, 2.75]]}, {"site": "B4", "mean": 2.4, "tensor": [[1.18, 0.4, 0.35], [0.71, 3.6, -0.28], [0.45, -0.22, 2.43]]}, {"site": "B5", "mean": 2.64, "tensor": [[2.6, -0.32, -0.04], [-0.24, 2.79, 0.45], [-0.52, 0.23, 2.54]]}, {"site": "B6", "mean": 2.67, "tensor": [[3.05, -0.3, 0.02], [-0.04, 2.31, -0.11], [0.36, 0.04, 2.65]]}, {"site": "O1", "mean": -2.24, "tensor": [[-2.09, -0.13, 0.41], [0.02, -3.08, -0.53], [0.41, -0.67, -1.57]]}, {"site": "O2", "mean": -2.28, "tensor": [[-1.96, -0.59, -0.35], [-0.48, -1.93, 0.14], [-0.29, 0.32, -2.95]]}, {"site": "O3", "mean": -2.07, "tensor": [[-1.45, 0.11, -0.15], [0.02, -2.56, -0.61], [-0.26, -0.66, -2.2]]}, {"site": "O4", "mean": -2.04, "tensor": [[-1.47, 0.39, -0.39], [0.27, -2.39, 0.53], [-0.51, 0.38, -2.26]]}, {"site": "O5", "mean": -2.2, "tensor": [[-2.18, 0.63, -0.13], [0.49, -2.2, -0.34], [-0.24, -0.18, -2.24]]}, {"site": "O6", "mean": -2.18, "tensor": [[-2.22, 0.84, 0.08], [0.66, -2.0, 0.39], [0.23, 0.26, -2.31]]}, {"site": "O7", "mean": -2.11, "tensor": [[-2.28, 0.79, -0.4], [0.54, -2.24, -0.54], [-0.39, -0.54, -1.81]]}, {"site": "O8", "mean": -2.01, "tensor": [[-1.23, -0.15, 0], [-0.26, -2.14, 0.54], [0.14, 0.61, -2.66]]}, {"site": "O9", "mean": -2.23, "tensor": [[-1.71, 0.26, -0.58], [0.12, -2.76, 0.45], [-0.43, 0.25, -2.22]]}, {"site": "O10", "mean": -2.11, "tensor": [[-1.47, -0.64, -0.46], [-0.82, -2.67, -0.36], [-0.67, -0.43, -2.19]]}, {"site": "O11", "mean": -2.06, "tensor": [[-1.9, -0.56, 0.05], [-0.6, -1.76, 0.13], [0.09, 0.24, -2.5]]}, {"site": "O12", "mean": -2.38, "tensor": [[-2.64, -0.36, 0.18], [-0.28, -2.33, -0.04], [0.05, 0.19, -2.16]]}, {"site": "O13", "mean": -2.22, "tensor": [[-2.89, 0.05, -0.11], [0.05, -1.78, -0.62], [0.14, -0.57, -2.01]]}, {"site": "O14", "mean": -2.56, "tensor": [[-2.82, -0.2, 0.22], [-0.03, -2.0, 0.1], [-0.04, 0.49, -2.86]]}, {"site": "O15", "mean": -2.4, "tensor": [[-2.04, 0.32, 0.15], [0.5, -2.95, 0.43], [0.22, 0.21, -2.23]]}], "infrared_active_frequencies_cm-1": [58, 66, 74, 81, 87, 93, 94, 105, 108, 118, 125, 129, 137, 140, 141, 154, 160, 169, 181, 187, 201, 213, 218, 225, 243, 253, 282, 287, 306, 314, 348, 358, 362, 372, 387, 409, 422, 425, 443, 463, 468, 487, 503, 523, 542, 558, 580, 594, 606, 636, 655, 670, 676, 699, 706, 711, 732, 758, 769, 821, 848, 870, 889, 899, 908, 923, 934, 955, 980, 1000, 1016, 1059, 1076, 1090, 1271, 1283, 1317, 1345], "permittivity_that_each_adds": [0.16, 0.28, 0.73, 0.18, 0.43, 0.23, 0.37, 0.16, 0.02, 0.17, 0.38, 0.04, 0.19, 0.13, 0.12, 0.06, 0.79, 0.08, 0.38, 0.7, 0.03, 0.22, 0.51, 0.21, 0.18, 0.08, 0.1, 0.13, 0.14, 0.02, 0.02, 0.06, 0.08, 0.06, 0.1, 0.08, 0.05, 0.17, 0.01, 0.02, 0.03, 0.0, 0.01, 0.02, 0.0, 0.04, 0.01, 0.0, 0.03, 0.01, 0.02, 0.01, 0.01, 0.01, 0.02, 0.04, 0.02, 0.0, 0.0, 0.0, 0.06, 0.13, 0.1, 0.08, 0.01, 0.02, 0.06, 0.15, 0.01, 0.03, 0.03, 0.03, 0.02, 0.04, 0.01, 0.07, 0.03, 0.05], "other_optical_frequencies_cm-1": [], "highest_polar_longitudinal_frequency_cm-1": 1379}, "ground_state": {"method": "r²SCAN", "program": "dft", "energy_above_hull_meV_per_atom": 31, "magnetic_order": "none"}, "notes_on_the_results": {"notes": ["Of the 9.05 that the ions add to the mean permittivity, 0.79 comes from the vibration at 160 cm⁻¹ (kinetic energy 51% Sn and 40% O) and 0.73 from that at 74 cm⁻¹ (88% Sn). The lowest vibration that adds 0.1 or more is at 58 cm⁻¹ (94% Sn), and adds 0.16. The polar vibrations' mean frequency, weighted by what each adds and taken over inverse squares, is 125 cm⁻¹.", "The lowest optical vibration's kinetic energy is 94% Sn, and the highest one's 75% B and 25% O."]}, "run_times": {"this_property": ["r²SCAN DFPT Γ-point phonons, permittivity and Born charges with their ground state (27 atoms, 48 k-points, further k-points of its own for the field's response): 7.0 min on 16 vCPUs (Intel Xeon)."]}}